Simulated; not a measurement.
{"property": "how strain changes a point defect's energies", "host": "α-Al2O3", "formula": "Al2O3", "defect": "Sn on a site of Al", "symbol": "Sn_Al", "method": "Plane-wave PAW DFT, in a supercell of 190 sites with one k-point away from Γ, Gaussian smearing of 0.01 eV and no symmetry, at 0 K and without vibrations, dispersion or spin–orbit coupling. Each charge starts from its own lowest site, structure and spin, which a search of many sites, rebonded shapes and random moves had found in r²SCAN and HSE06, without strain and with an older build. HSE06 relaxed the atoms to 0.005 eV/Å without strain, and to 0.01 at each strain of the series. DD-r²SCAN and r²SCAN each moved the atoms again, without strain. Each method has its own lattice and elastic constants, and its cutoff's middle is 510 eV in HSE06, 570 eV in DD-r²SCAN and 570 eV in r²SCAN. DD-r²SCAN is a dielectric-dependent global hybrid on r²SCAN, whose 32.2% of exact exchange is the inverse of r²SCAN's optical permittivity. G₀W₀ gives only the slope of the host's gap, on r²SCAN's orbitals and lattice and among 4×4×4 k-points. Each relaxed cell was searched for lower electronic states. A strained one starts from the unstrained structure and magnetic order, so another form may come lower under strain. Dipoles come from the stress less the perfect supercell's, averaged over the defect's own symmetry. Charged formation energies have Kumagai and Oba's correction, with r²SCAN's static permittivity and its slope in the strain. Their dipoles take the band edge's own slope, in place of the program's estimated offset.", "known_error": "Against measurements, and as a share of their mean size, HSE06 missed the volumes of 12 dopants in Si, Ge, GaAs and diamond by 20% on average, the pressure shifts of 16 levels in Si, Ge, GaAs and InP by 19%, and the traceless dipoles of 6 defects in Si and diamond by 26%, with every clear sign right. Most of those levels' shifts are largely the band's own. No other host was checked, and so no oxide or nitride.", "definitions": "Strain and stress are positive in tension. The conventional cell's a lies along x and its b in the plane of x and y, and tensors are listed as xx, yy, zz, yz, xz and xy. The elastic dipole is minus the formation energy's slope in the strain, with the atoms' chemical potentials fixed. The relaxation volume is that energy's slope in the pressure, where 1 Å³ is 6.24 meV/GPa. It's the crystal's change of volume at a fixed number of sites. An atom's listed neighbours are only its nearest, and may leave out bonds that are over about a tenth longer. A charged defect's values depend on where its electrons go, and have the Fermi level tied to the valence band's top unless they name the conduction band. Where a strain splits either edge, dipoles and slopes take its mean, while the series takes the highest valence state and the lowest conduction one. Under biaxial strain the crystal is a film on the named plane with a free face, and under uniaxial stress a bar along the named direction with free sides, both by linear elasticity. The values hold only for the printed form and its copies under the host's symmetry. Any form on an unlike site or along an unlike bond wasn't strained, though it can lie close in energy and have slopes of the other sign.", "notes": [], "host_crystal": {"space_group": "R-3c", "a_b_c_Å": {"HSE06": [4.753, 4.753, 12.98], "DD-r²SCAN": [4.719, 4.719, 12.89], "r²SCAN": [4.759, 4.759, 12.996]}, "volume_per_atom_Å3": {"HSE06": 8.46, "DD-r²SCAN": 8.29, "r²SCAN": 8.5}, "bulk_modulus_GPa": {"HSE06": 258, "DD-r²SCAN": 277, "r²SCAN": 255}, "elastic_constants_in_HSE06_GPa": {"C11": 500, "C12": 166, "C13": 121, "C14": 21, "C24": -21, "C33": 503, "C44": 150, "C56": 21, "C66": 167}, "band_gap_eV": {"HSE06": 8.17, "DD-r²SCAN": 10.51, "r²SCAN": 7.15}, "gap_under_pressure_meV_per_GPa": {"HSE06": 51.3, "DD-r²SCAN": 50.2, "r²SCAN": 49.6, "G₀W₀": 56.8}, "dipole_to_add_per_unit_charge_for_the_conduction_band_in_HSE06_eV": [17.6, 17.6, 5.3, 0.0, 0.0, 0.0]}, "states": [{"charge": 1, "net_spin_μB": 0, "structure_in_HSE06": {"point_group_within_0.1_Å": "3", "in_words": "One Sn has 6 O at 1.96 to 2.07 Å and 1 Al at 2.79 Å, and lies on a site of Al, which in the perfect crystal has 6 neighbours at a mean 1.91 Å.", "nearest_atoms_Å": ["Sn 0.00 0.00 0.00", "O -0.80 1.59 0.82", "O -0.98 -1.49 0.82", "O 1.78 -0.10 0.82", "O 0.79 -1.28 -1.43", "O -1.50 -0.04 -1.43", "O 0.72 1.32 -1.43", "Al 0.00 0.00 -2.79"]}, "Bader_charges_and_volumes_in_HSE06": "Sn +2.62 e and 9.0 Å³; the perfect host's Al +2.59 e and 3.1 Å³; the perfect host's O -1.72 e and 12.0 Å³", "elastic_dipole_eV": {"HSE06": [12.4, 12.4, 18.3, 0.0, 0.0, 0.0], "DD-r²SCAN": [12.9, 12.9, 19.0, 0.0, 0.0, 0.0], "r²SCAN": [12.7, 12.7, 18.7, 0.0, 0.0, 0.0]}, "relaxation_volume_Å3": {"HSE06": 9.0, "DD-r²SCAN": 8.7, "r²SCAN": 9.3}, "relaxation_volume_with_the_Fermi_level_at_the_conduction_band_Å3": {"HSE06": 17.2, "DD-r²SCAN": 16.8, "r²SCAN": 17.2}, "slopes_of_the_formation_energy": {"meV_per_%_of_biaxial_strain": {"(0 0 1)": {"HSE06": -159, "DD-r²SCAN": -167, "r²SCAN": -165}}, "meV_per_%_of_strain_under_uniaxial_stress": {"[1 0 0]": {"HSE06": -56, "DD-r²SCAN": -59, "r²SCAN": -58}}}}, {"charge": -1, "net_spin_μB": 0, "structure_in_HSE06": {"point_group_within_0.1_Å": "3", "in_words": "One Sn has 3 O at 2.15 Å and 3 O at 2.39 Å, and lies 0.42 Å from a site of Al, which in the perfect crystal has 6 neighbours at a mean 1.91 Å. The host's other largest moves are O by 0.46 Å, O by 0.46 Å and O by 0.46 Å.", "nearest_atoms_Å": ["Sn 0.00 0.00 0.00", "O -0.95 1.88 0.43", "O -1.16 -1.77 0.43", "O 2.11 -0.12 0.43", "O 0.81 -1.31 -1.83", "O -1.54 -0.05 -1.83", "O 0.73 1.35 -1.83"]}, "Bader_charges_and_volumes_in_HSE06": "Sn +1.51 e and 13.8 Å³", "elastic_dipole_eV": {"HSE06": [35.1, 35.1, 13.0, 0.0, 0.0, 0.0], "DD-r²SCAN": [37.0, 37.0, 12.9, 0.0, 0.0, 0.0], "r²SCAN": [35.0, 35.0, 12.8, 0.0, 0.0, 0.0]}, "relaxation_volume_Å3": {"HSE06": 16.9, "DD-r²SCAN": 16.5, "r²SCAN": 17.0}, "relaxation_volume_with_the_Fermi_level_at_the_conduction_band_Å3": {"HSE06": 8.7, "DD-r²SCAN": 8.4, "r²SCAN": 9.1}, "slopes_of_the_formation_energy": {"meV_per_%_of_biaxial_strain": {"(0 0 1)": {"HSE06": -640, "DD-r²SCAN": -678, "r²SCAN": -640}}, "meV_per_%_of_strain_under_uniaxial_stress": {"[1 0 0]": {"HSE06": -224, "DD-r²SCAN": -239, "r²SCAN": -226}}}}], "levels": [{"transition": "(+1/-1)", "above_the_valence_band_eV": {"HSE06": 5.85, "DD-r²SCAN": 7.25, "r²SCAN": 5.05}, "growth_of_its_distance_from_the_valence_band_meV_per_GPa": {"HSE06": 25, "DD-r²SCAN": 24, "r²SCAN": 24}, "growth_of_its_distance_from_the_conduction_band_meV_per_GPa": {"HSE06": 27, "DD-r²SCAN": 26, "r²SCAN": 25}}], "agreement_of_the_methods": "Each of the defect's volumes and slopes has 3 methods. Of the 10 that aren't close to zero, they agree on every sign, and their range is a median 5% of the largest size. They agree on the order of the charges' volumes.", "series_in_HSE06": {"hydrostatic_pressure": {"volume_change_%": [-1.5, 0.0, 1.5], "pressure_GPa": [3.99, 0.0, -3.74], "band_gap_eV": [8.369, 8.17, 7.973], "charge_+1": {"change_in_formation_energy_meV": [222, 0, -214], "the_same_at_the_conduction_band_meV": [421, 0, -411], "mean_distance_from_Sn_to_its_6_nearest_O_Å": [2.011, 2.018, 2.025]}, "charge_-1": {"change_in_formation_energy_meV": [410, 0, -405], "mean_distance_from_Sn_to_its_6_nearest_O_Å": [2.26, 2.271, 2.282]}, "(+1/-1)_above_the_valence_band_eV": [5.947, 5.853, 5.757]}, "biaxial_strain_on_(0 0 1)": {"strain_%": [-2.0, -1.0, 0.0, 1.0, 2.0], "stress_GPa": [-13.01, -6.29, 0.0, 5.88, 11.37], "volume_change_per_unit_strain": 1.52, "band_gap_eV": [8.594, 8.408, 8.17, 7.843, 7.519], "rise_of_the_valence_top_beyond_its_mean_slope_meV": [222, 88, 0, -2, -6], "charge_+1": {"change_in_formation_energy_meV": [559, 251, 0, -156, -306], "the_same_at_the_conduction_band_meV": [983, 489, 0, -483, -956], "mean_distance_from_Sn_to_its_6_nearest_O_Å": [2.001, 2.01, 2.018, 2.026, 2.035]}, "charge_-1": {"change_in_formation_energy_meV": [1089, 560, 0, -630, -1241], "mean_distance_from_Sn_to_its_6_nearest_O_Å": [2.25, 2.26, 2.271, 2.282, 2.293]}, "(+1/-1)_above_the_valence_band_eV": [6.118, 6.007, 5.853, 5.615, 5.385]}, "uniaxial_stress_along_[1 0 0]": {"strain_%": [-1.0, 0.0, 1.0], "stress_GPa": [-4.3, 0.0, 4.23], "volume_change_per_unit_strain": 0.53, "band_gap_eV": [8.242, 8.17, 8.053], "rise_of_the_valence_top_beyond_its_mean_slope_meV": [40, 0, 0], "charge_+1": {"change_in_formation_energy_meV": [96, 0, -55], "the_same_at_the_conduction_band_meV": [169, 0, -172], "mean_distance_from_Sn_to_its_6_nearest_O_Å": [2.015, 2.018, 2.021]}, "charge_-1": {"change_in_formation_energy_meV": [182, 0, -226], "mean_distance_from_Sn_to_its_6_nearest_O_Å": [2.267, 2.271, 2.275]}, "(+1/-1)_above_the_valence_band_eV": [5.895, 5.853, 5.767]}}, "run_times": ["HSE06 relaxation and search for lower states of the perfect supercell, in the DFT code (190 atoms): 35 s on one H200.", "HSE06 relaxation and search for lower states, in the DFT code, 2 runs (190 atoms): 22 to 23 s each on one H200.", "HSE06 relaxations and searches for lower states under strain of the perfect supercell, in the DFT code (190 atoms): 43 s on one H100.", "HSE06 relaxations and searches for lower states under strain of the perfect supercell, in the DFT code, 2 runs (190 atoms): 41 to 74 s each on one H200.", "HSE06 relaxations and searches for lower states under strain, in the DFT code, 2 runs (190 atoms): 134 to 148 s each on one H200.", "DD-r²SCAN relaxation and search for lower states of the perfect supercell, in the DFT code (190 atoms): 36 s on one H200.", "DD-r²SCAN relaxation and search for lower states, in the DFT code, 2 runs (190 atoms): 3,506 to 3,916 s each on 16 vCPUs (Intel Xeon).", "r²SCAN relaxation and search for lower states of the perfect supercell, in the DFT code (190 atoms): 118 s on 8 vCPUs (AMD EPYC).", "r²SCAN relaxation and search for lower states, in the DFT code, 2 runs (190 atoms): 639 to 685 s each on 8 vCPUs (Intel Xeon)."]}